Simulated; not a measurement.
{"property": "local vibrational modes of a defect", "host": "4H-SiC", "formula": "SiC", "defect": "Be on a site of Si paired with P on a site of Si", "symbol": "Be_Si–P_Si", "charge": "-1", "space_group_of_the_host": "P6_3mc", "series": ["Local modes of P on a site of Si paired with another defect, in 4H-SiC", "Local modes of Be_Si–P_Si in 4H-SiC, by charge", "Local modes of Be_Si–P_Si(-1) across hosts"], "method": "Every value is calculated by DFT, and not measured, in the plane-wave PAW program VASP 6.6.1, and is in the meta-GGA r²SCAN unless it's under another method's name. The cell has 96 sites, on the lattice of r²SCAN in our DFT code, with one mean-value k-point, a cutoff of 500 eV and the PAW files Be, C_GW_new, P_GW and Si. Its charge has a uniform background, and its forces no correction for that. Each run began with a rough one in PBEsol, from neutral atoms, whose mismatch in charge can set off a BRMIX warning there. The form and spin that it starts from were the lowest at this charge in HSE06, in a search of many sites, shapes and spins in our DFT code, on an earlier build, in which this charge is stable for some Fermi levels. That leaves out states whose carrier spreads into the host's bands. Such a search misses a lower form in about 4% of cases. r²SCAN relaxed that start, and moved the light atom (P#1) by ±0.02 Å along three axes. The other force constants began as the perfect supercell's in r²SCAN, with guessed springs for new bonds. Those that a local mode needs were then calculated, by further moves along it, until at least 95% of it lay along calculated moves. That analysis is by our own code. To compare methods, the screened hybrid HSE06 and the GGAs PBEsol and RPBE were each set to relax the defect in that cell, and to move one light atom there along its stiffest axis. All keep that one lattice. Each method's own would change its values. There is no dispersion term, spin–orbit coupling, temperature or zero-point expansion of the lattice.", "lab_check": "For modes of heavier atoms, r²SCAN passed a check against 45 measured lines in semiconductors, with none in an oxide. It found no mode for one. Its harmonic values of the rest were 2.0% off on average and 9% at worst, and its changes between defects in one host were 8% off, with the right sign in 269 of the 270 that were over 3%. HSE06 was about 2% off, and PBEsol and RPBE 3 to 4% too low. Over both H and heavier atoms, 45 isotope shifts were 4.6% off. Most of the measured lines were read in abstracts, reviews and tables, and no mode in a gap of the host's bands was among them.", "known_error": "In 95 defects in oxides, nitrides and other crystals with wide gaps, a cell of about twice this size changed local modes by 0.5% on average and 2.6% at most, but for one that relaxed otherwise. A 2×2×2 k-mesh changed those of about 120 defects by 0.2% on average and 3% at most. Harder PAW files at 950 eV changed 115 defects' modes by 0.5% on average and 7% at most. Moving every atom changed three defects' by at most 0.2%. A mode near a band's edge can count as local in one cell and not in another, and one can be missed if it's weakly localised, above all in a gap, or if it lies mostly on a displaced neighbour. Under 1,000 cm⁻¹ HSE06's values, which come from its forces, are now and then rough. ", "definitions": "A local mode here lies outside the perfect crystal's phonon bands (over 1% above their top, or in a gap and 2.5% clear of them), and has at least 30% of its kinetic energy on the light atoms and their neighbours. The defect's other atoms may have modes of their own, which are given apart, and only where they were calculated and lie over 2% above the bands. The point group is that of the atoms within about 3 Å of the defect, to 0.05 Å. Modes that it makes degenerate are given as one, at their mean, since the cell's shape and its k-points can split them, and can lower the point group too. Wavenumbers are harmonic unless they're called anharmonic, and are for each element's commonest isotope. Whether a mode shows in infrared absorption or Raman scattering isn't calculated. A light atom's force constants and own wavenumbers are with every other atom held, along its three principal axes, and aren't lines of a spectrum. Its quartiles are those of the wavenumbers among which its kinetic energy along that axis is shared once all atoms move. Inside the host's bands these are rough, since they rest mostly on the perfect crystal's force constants, and are no sharp lines. A small v is a vacancy.", "structure_in_r²SCAN": {"shape": "One P lies on a 4-fold site of Si, with 4 C at 1.76 to 1.85 Å. One Be lies on a 4-fold site of Si, with 4 C at 1.88 to 1.97 Å. Those two atoms are 3.06 Å apart.", "point_group": "Cs", "atoms_Å": {"P#1": "0.000 0.000 0.000", "C#2": "-1.448 0.837 -0.564", "C#3": "0.032 -1.732 -0.593", "C#4": "1.516 0.839 -0.593", "C#5": "0.043 -0.027 1.849", "Be#6": "-1.496 0.864 -2.531"}, "largest_force_left_eV/Å": 0.009}, "electrons_in_r²SCAN": {"net_spin_μB": 0, "least_gap_within_one_spin_at_the_k_point_eV": 2.65, "energies_of_other_net_spins_above_it_unrelaxed_eV": {"2 μB": 2.74}}, "top_of_the_host's_phonon_bands_in_r²SCAN": "956 cm⁻¹, from the force constants of a perfect cell of 160 sites. Those lack the long-range field of the longest longitudinal optical waves, which may lie higher, or in a gap. Without that field a gap among the optical bands can also close, and a mode in it then isn't listed.", "local_modes": "In r²SCAN none was found about P#1, whose motion is shared among the host's own modes, or only weakly localised.", "light_atoms_in_r²SCAN": [{"atom": "P#1", "neighbours_Å": {"C#2": 1.765, "C#3": 1.83, "C#4": 1.831, "C#5": 1.85}, "principal_axes": [{"axis": "-0.86 0.50 -0.12", "force_constant_eV/Å²": 33.6, "own_wavenumber_cm⁻¹": 543, "quartiles_cm⁻¹": [340, 450, 620]}, {"axis": "0.50 0.87 0.01", "force_constant_eV/Å²": 29.9, "own_wavenumber_cm⁻¹": 512, "quartiles_cm⁻¹": [360, 430, 580]}, {"axis": "-0.11 0.05 0.99", "force_constant_eV/Å²": 27.1, "own_wavenumber_cm⁻¹": 488, "quartiles_cm⁻¹": [330, 410, 540]}]}], "own_wavenumber_of_P#1_along_its_stiffest_axis": {"by_method_cm⁻¹": {"r²SCAN": 543, "HSE06": 550, "PBEsol": 536, "RPBE": 535}, "methods'_range_as_%_of_their_mean": 2.8}, "bonds_by_method_Å": {"mean from P#1 to C#2, C#3 and C#4": {"r²SCAN": 1.809, "HSE06": 1.807, "PBEsol": 1.807, "RPBE": 1.811}}, "host_crystal": {"primitive_cell_Å": ["3.0779 0.0000 0.0000", "-1.5390 2.6655 0.0000", "0.0000 0.0000 10.0772"], "supercell_matrices": {"96 sites": [[4, 2, 0], [-2, 2, 0], [1, 2, 1]]}}, "run_times": ["r²SCAN relaxation, force constants and local modes, in VASP, in the small cell (96 atoms): 1,568 s on 16 vCPUs (Intel Xeon).", "HSE06 relaxation and displacements, in VASP, in the small cell (96 atoms): 614 s on 32 vCPUs (AMD EPYC).", "PBEsol relaxation and displacements, in VASP, in the small cell (96 atoms): 195 s on 16 vCPUs (AMD EPYC).", "RPBE relaxation and displacements, in VASP, in the small cell (96 atoms): 193 s on 16 vCPUs (AMD EPYC).", "r²SCAN single point at another spin, in VASP, in the small cell (96 atoms): 163 s on 16 vCPUs (Intel Xeon)."]}